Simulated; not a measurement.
{"property": "local vibrational modes of a defect", "host": "rock-salt MgO", "formula": "MgO", "defect": "B on a site of Mg paired with an interstitial H", "symbol": "B_Mg–H_i", "charge": "0", "space_group_of_the_host": "Fm-3m", "series": ["Local modes of an interstitial H paired with another defect, in rock-salt MgO", "Local modes of B_Mg–H_i in rock-salt MgO, by charge", "Local modes of B_Mg–H_i(0) across hosts"], "method": "Every value is calculated by DFT, and not measured, in the plane-wave PAW program VASP 6.6.1, and is in the meta-GGA r²SCAN unless it's under another method's name. The cell has 78 sites, on the lattice of r²SCAN in our DFT code, with one mean-value k-point, a cutoff of 500 eV and the PAW files B_GW, H_GW, Mg and O_GW_new. Each run began with a rough one in PBEsol. The form and spin that it starts from were the lowest at this charge in HSE06, in a search of many sites, shapes and spins in our DFT code, on an earlier build, in which this charge is stable for some Fermi levels. That leaves out states whose carrier spreads into the host's bands. Such a search misses a lower form in about 4% of cases. r²SCAN relaxed that start, and moved each light atom (H#2 and B#1) by ±0.02 Å along three axes. The other force constants began as the perfect supercell's in r²SCAN, with guessed springs for new bonds. Those that a local mode needs were then calculated, by further moves along it, until at least 95% of it lay along calculated moves. That analysis is by our own code. To compare methods, the screened hybrid HSE06 and the GGAs PBEsol and RPBE were each set to relax the defect in that cell, and to move it there along the highest of those modes, up to three (only the highest of a degenerate set), allowing for a small change in their shape. All keep that one lattice. Each method's own would change its values. A stretch's anharmonic levels solve Schrödinger's equation on r²SCAN's curve along that mode alone. That leaves out its coupling to bends, rotation and the neighbours' own motion, which matters most for H between two atoms or in a strong hydrogen bond. There is no dispersion term, spin–orbit coupling, temperature or zero-point expansion of the lattice.", "lab_check": "For modes of H, r²SCAN passed a check against 43 measured lines, mostly stretches, in Si, Ge, III–V and II–VI compounds and oxides. Taking the anharmonic fundamental where one is given, it was 3.3% off on average and 12% at worst, and its changes between defects in one host were 15% off, with the right sign in all 61 that were over 3%. Ten of those stretches have only a harmonic value, which was 5% too high on average. With the same anharmonic shifts, HSE06 was about 4% off (mostly too high), PBEsol 6% (mostly too low) and RPBE 3%. For modes of heavier atoms, r²SCAN passed a check against 45 measured lines in semiconductors, with none in an oxide. It found no mode for one. Its harmonic values of the rest were 2.0% off on average and 9% at worst, and its changes between defects in one host were 8% off, with the right sign in 269 of the 270 that were over 3%. HSE06 was about 2% off, and PBEsol and RPBE 3 to 4% too low. Over both H and heavier atoms, 45 isotope shifts were 4.6% off. Most of the measured lines were read in abstracts, reviews and tables, and no mode in a gap of the host's bands was among them.", "known_error": "In 95 defects in oxides, nitrides and other crystals with wide gaps, a cell of about twice this size changed local modes by 0.5% on average and 2.6% at most, but for one that relaxed otherwise. A 2×2×2 k-mesh changed those of about 120 defects by 0.2% on average and 3% at most. Harder PAW files at 950 eV changed 115 defects' modes by 0.5% on average and 7% at most. Moving every atom changed three defects' by at most 0.2%. A mode near a band's edge can count as local in one cell and not in another, and one can be missed if it's weakly localised, above all in a gap, or if it lies mostly on a displaced neighbour. Under 1,000 cm⁻¹ HSE06's values, which come from its forces, are now and then rough. ", "definitions": "A local mode here lies outside the perfect crystal's phonon bands (over 1% above their top, or in a gap and 2.5% clear of them), and has at least 30% of its kinetic energy on the light atoms and their neighbours. The defect's other atoms may have modes of their own, which are given apart, and only where they were calculated and lie over 2% above the bands. The point group is that of the atoms within about 3 Å of the defect, to 0.05 Å. Modes that it makes degenerate are given as one, at their mean, since the cell's shape and its k-points can split them, and can lower the point group too. Wavenumbers are harmonic unless they're called anharmonic, and are for each element's commonest isotope. Whether a mode shows in infrared absorption or Raman scattering isn't calculated. A light atom's force constants and own wavenumbers are with every other atom held, along its three principal axes, and aren't lines of a spectrum. Its quartiles are those of the wavenumbers among which its kinetic energy along that axis is shared once all atoms move. Inside the host's bands these are rough, since they rest mostly on the perfect crystal's force constants, and are no sharp lines. A small v is a vacancy.", "structure_in_r²SCAN": {"shape": "One B lies 0.74 Å from a 6-fold site of Mg, with 1 H at 1.14 Å, 3 O at 1.56 Å and 3 Mg at 2.51 Å. One H lies between the sites, with 1 B at 1.14 Å and 6 O at 2.12 to 2.21 Å. Those two atoms are 1.14 Å apart.", "point_group": "C3v", "atoms_Å": {"B#1": "0.000 0.000 0.000", "H#2": "-0.657 -0.657 0.654", "O#3": "1.495 -0.304 0.303", "O#4": "-0.303 1.496 0.304", "O#5": "-0.305 -0.303 -1.497", "Mg#6": "1.749 1.752 0.414", "Mg#7": "-0.409 1.752 -1.757", "Mg#8": "1.754 -0.411 -1.755"}, "largest_force_left_eV/Å": 0.009}, "electrons_in_r²SCAN": {"net_spin_μB": 0, "least_gap_within_one_spin_at_the_k_point_eV": 5.13, "energies_of_other_net_spins_above_it_unrelaxed_eV": {"2 μB": 5.57}}, "top_of_the_host's_phonon_bands_in_r²SCAN": "703 cm⁻¹, from the force constants of a perfect cell of 160 sites. Those lack the long-range field of the longest longitudinal optical waves, which may lie higher, or in a gap. Without that field a gap among the optical bands can also close, and a mode in it then isn't listed.", "local_modes": [{"r²SCAN_wavenumber_cm⁻¹": 3052, "degeneracy": 1, "lies": "334% above the host's phonon bands", "motion": "It mainly stretches B#1–H#2.", "shares_of_its_kinetic_energy": {"H#2": 0.92, "B#1": 0.07}, "moves_for_a_longest_of_1": {"B#1": "0.05 0.05 -0.05", "H#2": "-0.58 -0.58 0.58"}, "changes_of_bonds_with_those_moves": {"B#1–H#2": 1.09}, "direction_of_H#2's_move": "0° from a ⟨111⟩ direction", "isotopes_in_r²SCAN": [{"change": "D in place of H at H#2", "wavenumber_cm⁻¹": 2244, "shift_cm⁻¹": -807.8, "ratio_of_H's_to_D's": 1.36}, {"change": "¹⁰B in place of ¹¹B at B#1", "wavenumber_cm⁻¹": 3064, "shift_cm⁻¹": 11.5}], "anharmonic_in_r²SCAN": {"fundamental_cm⁻¹": 2976, "change_from_the_harmonic_%": -2.5, "first_overtone_cm⁻¹": 5875, "fundamental_with_D_cm⁻¹": 2204, "ratio_of_H's_to_D's": 1.351, "change_in_B#1–H#2_in_Å_and_energy_in_eV": ["-0.278 2.017", "-0.139 0.387", "0.000 0.000", "0.139 0.248", "0.278 0.813", "0.417 1.515"]}, "by_method_cm⁻¹": {"r²SCAN": 3052, "HSE06": 3033, "PBEsol": 2916, "RPBE": 3005, "r²SCAN on a shifted 2×2×2 k-mesh": 3057}, "methods'_range_as_%_of_their_mean": 4.5}, {"r²SCAN_wavenumber_cm⁻¹": 1217, "degeneracy": 2, "split_in_this_cell_into_cm⁻¹": [1217, 1216], "lies": "73% above the host's phonon bands", "motion": "H#2 moves across its bond to B#1: a bend, or wag.", "shares_of_its_kinetic_energy": {"H#2": 0.93}, "isotopes_in_r²SCAN": [{"change": "D in place of H at H#2", "wavenumber_cm⁻¹": 896, "shift_cm⁻¹": -320.7, "ratio_of_H's_to_D's": 1.358}], "by_method_cm⁻¹": {"r²SCAN": 1217, "HSE06": 1219, "PBEsol": 1148, "RPBE": 1180, "r²SCAN on a shifted 2×2×2 k-mesh": 1217}, "methods'_range_as_%_of_their_mean": 6.0}, {"r²SCAN_wavenumber_cm⁻¹": 874, "degeneracy": 1, "lies": "24% above the host's phonon bands", "shares_of_its_kinetic_energy": {"B#1": 0.65, "O#3": 0.09, "O#4": 0.09, "O#5": 0.09, "H#2": 0.05}, "moves_for_a_longest_of_1": {"B#1": "-0.59 -0.58 0.57", "H#2": "-0.54 -0.55 0.54", "O#3": "0.28 0.09 -0.09", "O#4": "0.09 0.28 -0.09", "O#5": "0.09 0.09 -0.28"}, "changes_of_bonds_with_those_moves": {"B#1–O#3": 0.58, "B#1–O#4": 0.57, "B#1–O#5": 0.55, "B#1–Mg#6": 0.74, "B#1–Mg#8": 0.74, "B#1–Mg#7": 0.73}, "direction_of_B#1's_move": "1° from a ⟨111⟩ direction", "isotopes_in_r²SCAN": [{"change": "D in place of H at H#2", "wavenumber_cm⁻¹": 851, "shift_cm⁻¹": -23.2, "ratio_of_H's_to_D's": 1.027}, {"change": "¹⁰B in place of ¹¹B at B#1", "wavenumber_cm⁻¹": 902, "shift_cm⁻¹": 27.9}], "by_method_cm⁻¹": {"r²SCAN": 874, "HSE06": 888, "PBEsol": 849, "RPBE": 850, "r²SCAN on a shifted 2×2×2 k-mesh": 875}, "methods'_range_as_%_of_their_mean": 4.5}, {"r²SCAN_wavenumber_cm⁻¹": 761, "degeneracy": 2, "split_in_this_cell_into_cm⁻¹": [762, 759], "lies": "8% above the host's phonon bands", "shares_of_its_kinetic_energy": {"B#1": 0.54, "O#4": 0.06, "O#3": 0.06, "O#5": 0.06}, "isotopes_in_r²SCAN": [{"change": "¹⁰B in place of ¹¹B at B#1", "wavenumber_cm⁻¹": 781, "shift_cm⁻¹": 20.6}]}], "light_atoms_in_r²SCAN": [{"atom": "H#2", "neighbours_Å": {"B#1": 1.137}, "principal_axes": [{"axis": "-0.58 -0.58 0.58", "force_constant_eV/Å²": 32.1, "own_wavenumber_cm⁻¹": 2942, "quartiles_cm⁻¹": [3050, 3050, 3050]}, {"axis": "-0.82 0.43 -0.39", "force_constant_eV/Å²": 5.16, "own_wavenumber_cm⁻¹": 1180, "quartiles_cm⁻¹": [1220, 1220, 1220]}, {"axis": "0.02 0.69 0.72", "force_constant_eV/Å²": 5.15, "own_wavenumber_cm⁻¹": 1178, "quartiles_cm⁻¹": [1220, 1220, 1220]}], "harmonic_zero_point_energy_saved_by_D_meV": 94}, {"atom": "B#1", "neighbours_Å": {"H#2": 1.137, "O#3": 1.556, "O#4": 1.557, "O#5": 1.558, "Mg#6": 2.51, "Mg#8": 2.515, "Mg#7": 2.515}, "principal_axes": [{"axis": "-0.58 -0.58 0.57", "force_constant_eV/Å²": 50.7, "own_wavenumber_cm⁻¹": 1119, "quartiles_cm⁻¹": [650, 870, 870]}, {"axis": "-0.74 0.67 -0.07", "force_constant_eV/Å²": 17.5, "own_wavenumber_cm⁻¹": 657, "quartiles_cm⁻¹": [490, 760, 760]}, {"axis": "0.34 0.46 0.82", "force_constant_eV/Å²": 17.4, "own_wavenumber_cm⁻¹": 656, "quartiles_cm⁻¹": [490, 760, 760]}]}], "bonds_by_method_Å": {"B#1–H#2": {"r²SCAN": 1.137, "HSE06": 1.141, "PBEsol": 1.156, "RPBE": 1.142, "r²SCAN on a shifted 2×2×2 k-mesh": 1.136}}, "host_crystal": {"primitive_cell_Å": ["2.1019 -2.1019 0.0000", "-2.1019 0.0000 -2.1019", "2.1019 2.1019 0.0000"], "supercell_matrices": {"78 sites": [[-1, 3, 1], [1, 3, 4], [4, 3, 2]]}}, "run_times": ["r²SCAN relaxation, force constants and local modes, in VASP, in the small cell (79 atoms): 1,758 s on 16 vCPUs (AMD EPYC).", "HSE06 relaxation and displacements, in VASP, in the small cell (79 atoms): 778 s on 32 vCPUs (Intel Xeon).", "PBEsol relaxation and displacements, in VASP, in the small cell (79 atoms): 302 s on 16 vCPUs (AMD EPYC).", "RPBE relaxation and displacements, in VASP, in the small cell (79 atoms): 221 s on 16 vCPUs (AMD EPYC).", "r²SCAN relaxation and displacements, in VASP, in the small cell, on a 2×2×2 k-mesh (79 atoms): 836 s on 16 vCPUs (AMD EPYC).", "r²SCAN single point at another spin, in VASP, in the small cell (79 atoms): 126 s on 16 vCPUs (AMD EPYC)."]}